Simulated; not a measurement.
{"material": "F-43m GaAs(100) on I4/mmm Ba₃In₂O₆(001)", "family": "junctions of semiconductors and insulators", "design": {"substrate": "Ba3In2O6", "film": "GaAs", "fit": 1}, "method": "One abrupt interface between two stoichiometric slabs in vacuum, at 0 K, with the film strained to the substrate. Indices are on the axes of each space group's standard setting. Each crystal was relaxed beforehand in r²SCAN+rVV10 in VASP. The learned potential PET-MAD ranked its faces and endings, and with D3 chose the arrangement, and but for magnetic metals and some other magnets set the film's thinning and inner displacements and each slab's far face, which DFT holds as they are. r²SCAN+rVV10 in our DFT code (PAW, 480 eV, dipole correction) relaxed up to 6 Å on each side of the interface, and the same atoms of each slab alone, for up to three pairs of endings. The values are those of the pair with the highest work of separation less the cost of its two cuts, which is the potential's less what the bare slabs gain in DFT. Band edges are those of the unstrained bulk crystals in HSE06, plus any spin–orbit shift from r²SCAN in VASP, lined up by the atoms' potentials in each slab's middle, and followed to the interface along any field there.", "check_against_measurements": {"summary": "The valence offsets were compared with published measurements on 103 pairs, whatever face was measured, and the conduction offsets on 40, many of them derived from measured gaps. They were 0.91 and 0.93 eV off (root mean square). Half of the valence offsets were within 0.38 eV, but 19 missed by over 1 eV, and the worst by 3.9 eV. Sorted afterwards, those with a face that is said to be made neutral by a partly filled plane, or with a warning of a field, did no better than predicting no change, and those with a gap of over 6 eV were about 1.2 eV off. The work and the dipole are unchecked. About a fifth of the library was added after this comparison: most of its magnets, ordered alloys and semimetals, every crystal of over 24 atoms, and those with Pr, Nd or a noble gas.", "properties": {"valence offset": {"bar": "missed, with a mean error in a change of 0.92 eV, against a bar of 0.35 and 1.76 for predicting no change", "least_change_taken_as_resolved": "0.95 eV"}, "conduction offset": {"bar": "missed, with a mean error in a change of 0.70 eV, against a bar of 0.35 and 1.42 for predicting no change", "least_change_taken_as_resolved": "0.95 eV"}}}, "known_limit": "Our DFT code often warns that a k-mesh, which is shifted off Γ, lacks the crystal's symmetry. For 107 bulk crystals with that warning, the HSE06 gaps were within 0.1 eV of VASP's. Its effect on the slabs is untested.", "warnings": ["Nothing tests how far the two crystals would react in time, or whether this interface could be grown. Other faces, endings or oxygen contents can give very different values."], "caution": "Some of these results are doubtful; see the notes after them.", "substrate": {"formula": "Ba3In2O6", "space_group": "I4/mmm", "lattice_lengths_A": [4.193, 4.193, 21.545], "face": "(001)", "cells_in_the_ending": 1, "outer_planes_before_relaxing": "O, Ba at 0.3 Å, In at 2.1 Å, O₂ at 2.5 Å", "on_the_relaxed_bare_face": "each element's outermost atom lies at a depth of 0.0 Å for O, 0.3 Å for Ba and 2.0 Å for In", "hse06_gap_eV": 2.12, "r2scan_rvv10_gap_without_spin_orbit_coupling_eV": 1.33, "spin_orbit_coupling_included": true, "bare_ionisation_energy_eV": 5.01, "bare_electron_affinity_eV": 2.89}, "film": {"formula": "GaAs", "space_group": "F-43m", "lattice_lengths_A": [5.65, 5.65, 5.65], "face": "(100)", "cells_in_the_ending": 2, "outer_planes_before_relaxing": "Ga, As₂ at 1.4 Å, Ga₂ at 2.8 Å", "on_the_relaxed_bare_face": "each element's outermost atom lies at a depth of 0.0 Å for Ga and 0.1 Å for As", "note": "The lattice lengths are the unstrained crystal's, and the bare levels the strained film's.", "hse06_gap_eV": 1.31, "r2scan_rvv10_gap_without_spin_orbit_coupling_eV": 1.02, "spin_orbit_coupling_included": true, "bare_ionisation_energy_eV": 5.05, "bare_electron_affinity_eV": 3.74}, "fit": "2 cells of GaAs(100) on 2 of Ba₃In₂O₆(001), with [001] along [1-10], in 35.2 Å² and 98 atoms; the film is strained by +5.0% and +5.0% in the plane and −4.5% along its normal", "values": {"valence_offset_eV": 2.11, "conduction_offset_eV": 1.3, "work_of_separation_J_per_m2": 1.0, "shortest_distance_across_A": 1.9, "interface_dipole_eV": 2.15, "alignment": "staggered (type II), with the lower conduction edge in Ba₃In₂O₆ and the higher valence edge in GaAs"}, "standard_errors": {"valence_offset_eV": 0.2, "conduction_offset_eV": 0.2, "interface_dipole_eV": 0.2}, "definitions": {"valence_offset_eV": "The film's valence edge less the substrate's.", "conduction_offset_eV": "The film's conduction edge less the substrate's.", "work_of_separation_J_per_m2": "The energy to part the interface into two relaxed slabs, with the film still strained.", "shortest_distance_across_A": "The shortest distance between an atom of the substrate and one of the film.", "interface_dipole_eV": "How far joining raises the film's levels against the substrate's, from where a common vacuum level puts them.", "standard_errors": "Rough allowances for tied endings, a field in a slab, charge in r²SCAN's bands or a semimetal's gap on the k-mesh. They aren't statistical, and leave out the method's own error."}, "search": ["the learned potential PET-MAD, with D3's dispersion, relaxed 32 placings of 2 pairs of endings, and has a work of separation of 1.04 J/m² for this one", "Ba₃In₂O₆ ends, before relaxing and in one cell of its face, in O, Ba at 0.3 Å, In at 2.1 Å, O₂ at 2.5 Å", "GaAs(100) is made neutral by a partly filled outer plane, and ends, before relaxing and in 2 cells of its face, in Ga, As₂ at 1.4 Å, Ga₂ at 2.8 Å"], "other_endings": ["in the same DFT with GaAs ending in As, Ga₂ at 1.4 Å, As₂ at 2.8 Å, which ranks 0.72 J/m² behind: valence offset +1.78 eV, conduction offset +0.97 eV, dipole +2.70 eV and work of separation 0.62 J/m², with a bare ionisation energy of 5.93 eV for GaAs and As–O nearest across (its joined cell's furthest atom, of As, moved 0.62 Å; less sure, for a field in a slab and states deep in a bare slab's gap)"], "bonding": "shortest distance across 1.90 Å (Ga–O, the film's atom first); contacts within 1.17 times their covalent radii and 0.7 Å of both atoms' shortest: Ga–O 2.8 per nm² at 1.90 Å, As–Ba 11.4 per nm² at 3.46–3.74 Å", "structure": {"cell_A": [[4.193, 4.193, 0.0], [-4.193, 4.193, 0.0], [0.0, 0.0, 67.2]], "symbols": "O Ba In O O Ba O O In Ba O O Ba In O O Ba O O In Ba O O Ba In O O Ba O O In Ba O O Ba In O O Ba O O In Ba O O Ba In O O Ba O O In Ba O O Ba In O O Ba O O In Ba O Ga As As Ga Ga As As Ga Ga As As Ga Ga As As Ga Ga As As Ga Ga As As Ga Ga As As Ga Ga As As Ga", "substrate_atoms": 66, "positions_from_the_learned_potential_A": [[2.09, 2.1, 7.66], [0.0, 8.38, 7.98], [2.1, 2.1, 9.71], [-2.1, 4.19, 10.11], [-0.0, 2.1, 10.11], [-0.0, 8.38, 11.92], [-2.1, 4.19, 13.74], [0.0, 2.1, 13.74], [2.1, 2.1, 14.13], [0.0, 0.0, 15.88], [2.1, 2.1, 16.21], [0.0, 0.0, 18.42], [2.1, 2.1, 18.76], [4.19, 4.19, 20.5], [0.0, 2.1, 20.9], [-2.1, 4.19, 20.9], [2.1, 2.1, 22.7], [0.0, 2.1, 24.51], [-2.1, 4.19, 24.51], [0.0, 0.0, 24.9], [2.1, 2.1, 26.65], [4.19, 4.19, 26.99], [2.1, 2.1, 29.19], [0.0, 0.0, 29.53], [2.1, 2.1, 31.28], [-2.1, 4.19, 31.67], [0.0, 2.1, 31.67], [4.19, 4.19, 33.45], [-2.1, 4.18, 35.32], [-0.04, 2.1, 35.15], [2.07, 2.1, 35.65], [-4.09, 4.23, 37.45], [1.62, 2.1, 37.63], [-2.1, 2.1, 7.66], [0.0, 4.19, 7.98], [-2.1, 2.1, 9.71], [2.1, 4.19, 10.11], [-0.0, 6.29, 10.11], [-0.0, 4.19, 11.92], [2.1, 4.19, 13.74], [0.0, 6.29, 13.74], [-2.1, 2.1, 14.13], [0.0, 4.19, 15.88], [2.1, 6.29, 16.21], [0.0, 4.19, 18.42], [2.1, 6.29, 18.76], [-0.0, 4.19, 20.5], [0.0, 6.29, 20.9], [2.1, 4.19, 20.9], [2.1, 6.29, 22.7], [0.0, 6.29, 24.51], [2.1, 4.19, 24.51], [0.0, 4.19, 24.9], [2.1, 6.29, 26.65], [-0.0, 4.19, 26.99], [-2.1, 2.1, 29.19], [0.0, 4.19, 29.53], [2.1, 6.29, 31.28], [2.1, 4.19, 31.67], [0.0, 6.29, 31.67], [-0.01, 4.2, 33.45], [2.09, 4.21, 35.32], [0.01, 6.29, 35.44], [-2.08, 2.1, 35.62], [0.1, 4.16, 37.46], [-2.05, 2.1, 37.8], [-1.73, 6.3, 59.54], [0.16, 2.11, 59.47], [0.57, 6.3, 59.47], [0.36, 4.2, 58.03], [-3.83, 4.2, 58.03], [-1.73, 4.19, 56.64], [2.46, 4.2, 56.65], [-1.73, 6.29, 55.3], [-1.73, 2.1, 55.3], [0.36, 2.1, 53.96], [0.36, 6.29, 53.96], [0.36, 4.2, 52.61], [-3.83, 4.2, 52.61], [-1.73, 4.2, 51.26], [2.46, 4.2, 51.26], [-1.73, 6.29, 49.91], [-1.73, 2.1, 49.91], [0.36, 2.1, 48.56], [0.36, 6.29, 48.56], [0.36, 4.2, 47.21], [-3.83, 4.2, 47.21], [-1.73, 4.2, 45.87], [2.46, 4.2, 45.87], [-1.72, 6.29, 44.51], [-1.74, 2.1, 44.5], [0.37, 2.09, 43.19], [0.36, 6.28, 43.16], [0.35, 4.17, 41.81], [-3.85, 4.21, 41.81], [-1.74, 4.37, 40.41], [2.46, 4.02, 40.41], [-1.84, 2.1, 39.67]], "relaxed_positions_A": [[2.09, 2.1, 7.66], [0.0, 8.38, 7.98], [2.1, 2.1, 9.71], [-2.1, 4.19, 10.11], [-0.0, 2.1, 10.11], [-0.0, 8.38, 11.92], [-2.1, 4.19, 13.74], [0.0, 2.1, 13.74], [2.1, 2.1, 14.13], [0.0, 0.0, 15.88], [2.1, 2.1, 16.21], [0.0, 0.0, 18.42], [2.1, 2.1, 18.76], [4.19, 4.19, 20.5], [0.0, 2.1, 20.9], [-2.1, 4.19, 20.9], [2.1, 2.1, 22.7], [0.0, 2.1, 24.51], [-2.1, 4.19, 24.51], [0.0, 0.0, 24.9], [2.1, 2.1, 26.65], [4.19, 4.19, 26.99], [2.1, 2.1, 29.19], [0.0, 0.0, 29.53], [2.1, 2.1, 31.28], [-2.1, 4.19, 31.67], [0.0, 2.1, 31.67], [4.19, 4.18, 33.47], [-2.1, 4.18, 35.29], [-0.03, 2.1, 35.12], [2.07, 2.1, 35.65], [-4.08, 4.22, 37.48], [1.61, 2.1, 37.62], [-2.1, 2.1, 7.66], [0.0, 4.19, 7.98], [-2.1, 2.1, 9.71], [2.1, 4.19, 10.11], [-0.0, 6.29, 10.11], [-0.0, 4.19, 11.92], [2.1, 4.19, 13.74], [0.0, 6.29, 13.74], [-2.1, 2.1, 14.13], [0.0, 4.19, 15.88], [2.1, 6.29, 16.21], [0.0, 4.19, 18.42], [2.1, 6.29, 18.76], [0.0, 4.19, 20.5], [0.0, 6.29, 20.9], [2.1, 4.19, 20.9], [2.1, 6.29, 22.7], [0.0, 6.29, 24.51], [2.1, 4.19, 24.51], [0.0, 4.19, 24.9], [2.1, 6.29, 26.65], [0.0, 4.19, 26.99], [-2.1, 2.1, 29.19], [0.0, 4.19, 29.53], [2.1, 6.29, 31.28], [2.1, 4.19, 31.67], [0.0, 6.29, 31.67], [-0.0, 4.2, 33.47], [2.1, 4.21, 35.29], [0.01, 6.29, 35.44], [-2.07, 2.1, 35.63], [0.11, 4.17, 37.48], [-2.04, 2.1, 37.78], [-1.74, 6.29, 59.54], [0.15, 2.1, 59.46], [0.57, 6.29, 59.46], [0.35, 4.19, 58.02], [-3.84, 4.2, 58.02], [-1.74, 4.19, 56.64], [2.45, 4.2, 56.64], [-1.74, 6.29, 55.3], [-1.74, 2.1, 55.3], [0.36, 2.1, 53.95], [0.36, 6.29, 53.95], [0.36, 4.19, 52.6], [-3.84, 4.19, 52.6], [-1.74, 4.19, 51.25], [2.45, 4.19, 51.25], [-1.74, 6.29, 49.9], [-1.74, 2.1, 49.9], [0.36, 2.1, 48.55], [0.36, 6.29, 48.55], [0.36, 4.19, 47.2], [-3.84, 4.19, 47.2], [-1.74, 4.19, 45.86], [2.45, 4.19, 45.86], [-1.73, 6.29, 44.51], [-1.75, 2.1, 44.5], [0.36, 2.1, 43.18], [0.35, 6.29, 43.15], [0.34, 4.18, 41.82], [-3.85, 4.21, 41.82], [-1.75, 4.36, 40.39], [2.44, 4.02, 40.39], [-1.84, 2.1, 39.68]], "largest_force_eV_per_A": 0.02}, "notes_on_the_results": {"warnings": ["GaAs's bare levels, and so the dipole, are those of its partly filled plane, and may be far from a real surface's. So may the line-up, where the crystals hardly bond.", "In r²SCAN's narrower gaps the two crystals' bands overlap, so charge that passes between them may make the offsets too small."]}, "run_times": ["structure search with the learned potential PET-MAD and D3 (98 atoms): 204 s on 16 vCPUs (AMD EPYC).", "r²SCAN+rVV10 potentials and edges of a bulk crystal in our DFT code, 2 runs (2 to 11 atoms): 9 to 12 s each on 16 vCPUs (AMD EPYC, Intel Xeon).", "HSE06 band edges of a bulk crystal in our DFT code, 2 runs (2 to 11 atoms): 8 to 11 s each on 16 vCPUs (AMD EPYC, Intel Xeon).", "r²SCAN+rVV10 relaxation of a slab in our DFT code, 5 runs (32 to 98 atoms): 37 to 460 s each on 16 vCPUs (AMD EPYC).", "r²SCAN+rVV10 single point of a slab in our DFT code, 5 runs (32 to 98 atoms): 18 to 201 s each on 16 vCPUs (AMD EPYC, Intel Xeon)."]}